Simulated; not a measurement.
{"formula": "Sc10Sn3As3", "space_group": "P-62m", "property": "magnetic ordering temperature, exchange couplings and magnons", "method": {"name": "r²SCAN linear response, with a classical Monte Carlo", "program": "The DFT code and UppASD 6.0.2"}, "notes": ["The spins are turned slightly, with all the electrons free to relax, and the energy is mapped on E = −Σ J e·e over pairs of unit vectors, so a positive J favours parallel spins.", "The Curie–Weiss temperature is much rougher than an ordering temperature, and can have the wrong sign where couplings compete.", "A coupling's neighbours are the number of such pairs that an atom of its first site has, on average.", "An element's sites are numbered as they come in the structure.", "The values leave out spin–orbit coupling."], "caution": "Some of these results are doubtful; see the notes after them.", "values": {"neel_temperature_K": 43, "mean_field_temperature_K": 72, "curie_weiss_temperature_K": 45, "model_keeps_the_order": true, "magnon_bandwidth_meV": 233, "fastest_magnon_speed_km_per_s": 38, "mean_spins_with_what_they_induce_μB": {"Sc3": 0.26}, "chief_couplings": [{"pair": "Sc3–Sc3", "distance_Å": 2.84, "neighbours": 1, "spins": "parallel", "J_meV": 6.64}, {"pair": "Sc3–Sc3", "distance_Å": 3.07, "neighbours": 1, "spins": "parallel", "J_meV": 4.86}, {"pair": "Sc3–Sc3", "distance_Å": 4.73, "neighbours": 3, "spins": "opposed", "J_meV": 0.25}, {"pair": "Sc3–Sc3", "distance_Å": 5.51, "neighbours": 3, "spins": "opposed", "J_meV": -1.13}, {"pair": "Sc3–Sc3", "distance_Å": 5.91, "neighbours": 2, "spins": "parallel", "J_meV": 2.01}, {"pair": "Sc3–Sc3", "distance_Å": 8.18, "neighbours": 6, "spins": "parallel", "J_meV": -0.5}]}, "structure": {"cell": {"a": 8.185, "c": 5.909}, "sites": [["Sc", "3f", 0.2403, 0, 0], ["Sc", "3g", 0.7564, 0, 0.5], ["Sc", "4h", "1/3", "2/3", 0.2596], ["Sn", "3f", 0.6064, 0, 0], ["As", "3g", 0.3838, 0, 0.5]], "relaxed_in": "r²SCAN", "starting_structure": "a guess, made by putting other elements into a known structure and scaling its cell"}, "ground_state": {"method": "r²SCAN", "program": "dft", "energy_above_hull_meV_per_atom": 48, "magnetic_order": "antiferromagnetic"}, "notes_on_the_results": {"notes": ["No d or f shell in it has a moment of over 0.25 μB, so the model takes the atoms with the largest moments for its spins. Such moments needn't act as rigid spins, so its temperatures may be far off.", "In this calculation it is a metal.", "All of one atom's couplings add up to: Sc3 +18.7 meV. In such a sum each counts as positive where it favours this order. The model fades them out between 12 and 24 Å, and each sum is of the faded ones, though the chief couplings are given whole. In the model, parallel spins lie 3.6 meV per spin above this order, with the structure held.", "In the model this order is stable against every small turn, so no spiral, canting or other order lies lower.", "Moments this small change their size as they turn, which the model leaves out, so the temperatures may be wrong by a factor of two or more.", "The magnons are from linear spin-wave theory without anisotropy. The long waves' speed in the slowest direction couldn't be settled. The higher magnons would be broadened by the electrons' spin flips. The model holds these small moments at a fixed size, so its magnons may be far off.", "The response is on a k-mesh of 324 points, with a smearing of 0.1 eV.", "A metal's distant couplings converge slowly. In our test on 142 metals of up to 16 atoms, by the force theorem, a k-mesh 1.5 times as fine, with the couplings faded out by 36 Å, changed the mean-field temperature by a median 1%. It changed those stiffnesses and magnon speeds that we would give as values by a median 3%, and one in ten by over 14%, and it reversed the order's stability against small turns in 9 of the metals.", "The remaining notes are on the crystal's structure and ground state.", "Only some starts reach its moments, and DFT often gives such a metal moments that the real one lacks, so this one's may not be real."]}, "run_times": {"this_property": ["r²SCAN single point (16 atoms, 80 k-points, spin-polarised, light settings): 27 s on 4 vCPUs (Intel Xeon).", "r²SCAN single point with exchange couplings (16 atoms, 324 k-points, spin-polarised): 15 min on 16 vCPUs (Intel Xeon).", "UppASD, classical Heisenberg Monte Carlo temperature scan with the model's ground state and spin waves (4 spins and 1,322 couplings per cell, supercells of some thousands of spins): 7.2 min on 2 vCPUs (AMD EPYC).", "Together these used 4.2 vCPU-hours."]}}